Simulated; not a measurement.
{"formula": "Rb2U3Po6", "space_group": "C2/m", "property": "plasma frequency and Fermi velocity", "method": {"name": "r²SCAN+rVV10", "program": "The DFT code and BoltzTraP2 26.3.1", "known_error": "In our tests on 28 metals, its plasma frequencies missed the measured ones by 13% in the median and were mostly too high, most of all in the magnets Fe and FeSn, at 1.7 and 2.6 times the measured."}, "notes": ["BoltzTraP2 interpolated the bands from 2496 irreducible k-points. The sums over the Fermi surface are at 300 K, without spin–orbit coupling. The plasma frequency is Drude's, unscreened. All electrons are taken to have one mean free path λ, which isn't calculated. Correlations that make electrons heavier are left out.", "In reality an actinide's 5f bands are much changed by spin–orbit coupling and by correlation, which are left out, so these figures are only a rough guide wherever those bands reach the Fermi level.", "These are the figures of the magnetic order that is given, and can change much with that order.", "The remaining notes are on the crystal's structure and ground state.", "Nearly all the compounds of Po from which the hull is built are copies of like elements' compounds, so a missing competing phase is likelier than usual.", "A partly filled 5f shell has several states in r²SCAN, and a calculation can end in one that is up to 0.1 eV per atom above the lowest, with another gap and another ranking of the magnetic orders. In our tests, r²SCAN's volumes for metals with moments on uranium ran from 4% too small to 7% too large.", "DFT can miss strong correlation in the 5f bands of uranium, so the real states at the Fermi level may be quite different.", "r²SCAN+rVV10 can give a metal moments that are too large, or that the real one lacks, and can choose the wrong order."], "caution": "Some of these results are doubtful; see the notes after them.", "values": {"plasma_frequency_eV": 1.58, "rms_fermi_velocity_1e5_m_per_s": 3.08, "resistivity_times_mean_free_path_1e-16_ohm_m2": 65.4, "lowest_plasma_frequency_eV": 0.07, "highest_plasma_frequency_eV": 2.09, "resistivity_times_mean_free_path_along_best_axis_1e-16_ohm_m2": 39.6, "resistivity_times_mean_free_path_along_worst_axis_1e-16_ohm_m2": null, "spin_polarisation_of_current_percent": 100}, "structure": {"cell": {"a": 7.891, "b": 13.607, "c": 9.259, "beta": 106.59}, "sites": [["Rb", "4g", 0, 0.1661, 0], ["U", "2c", 0, 0, 0.5], ["U", "4h", 0, 0.332, 0.5], ["Po", "4i", 0.2682, 0, 0.291], ["Po", "8j", 0.2386, 0.1646, 0.7107]], "relaxed_in": "r²SCAN+rVV10", "starting_structure": "a guess, made by putting other elements into another crystal's structure, with its cell estimated from like compounds, by learned potentials and a fit to DFT's volumes"}, "ground_state": {"method": "r²SCAN+rVV10", "program": "dft", "energy_above_hull_meV_per_atom": 23, "magnetic_order": "ferromagnetic", "kind_of_order_is_decided_in_this_method": false}, "notes_on_the_results": {"notes": ["The plasma frequency is 2.09 eV along b, 1.77 along a and 0.07 normal to the ab plane, with a root mean square of 1.58.", "The resistivity times λ is 39.6 × 10⁻¹⁶ Ω m² along b, 48.7 along a and 14000 normal to the ab plane, with a harmonic mean of 65.4. A product of over 999 isn't given as a value, since it is only rough, and the k-mesh's noise can make it far too low.", "The mean plasma frequency is 1.58 eV for the majority spin and 0.00 eV for the minority spin, which add in squares. In these sums the two spins have 0.44 and 0.00 states per eV and atom. With one relaxation time, the current's spin polarisation is 100%, in favour of the majority spin.", "A plasma frequency under 0.2 eV may be mostly the k-mesh's noise.", "The remaining notes are on the crystal's structure and ground state.", "The ground state's moments on uranium are the spins alone, without the orbital moments that spin–orbit coupling brings. The real moments on uranium, and their order, may be quite different, and in many such metals they vanish.", "The magnetic order is undecided, since the lowest states are too close to rank with confidence."]}, "run_times": {"this_property": ["r²SCAN+rVV10 single point with band energies, with its SCF unconverged, 13 runs (11 atoms, 240 k-points, spin-polarised): from 3.8 min (bands at 320 k-points) to 33 min (bands at 624 k-points) on 16 vCPUs, summing to 1.9 h.", "r²SCAN+rVV10 single point with band energies, 13 runs (11 atoms, 240 k-points, spin-polarised): from 5.3 min (bands at 144 k-points) to 11 min (bands at 355 k-points) on 32 vCPUs, summing to 98 min.", "BoltzTraP2, band interpolation and Boltzmann transport, 5 runs (11 atoms, 6 bands): from 2 s (55 irreducible k-points) to 28 s (2,496 irreducible k-points) on 4 vCPUs (AMD EPYC), summing to 44 s.", "Together these used 83 vCPU-hours."]}}